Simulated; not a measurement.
{"series": "Paramagnetic pairs with P on a site of Si in 3C-SiC, at the charge 0", "what_changes": "its partner (a small v is a vacancy)", "about": "These values are gathered from the members' own records, and the series may have further members that aren't given here. A pair of members is compared in the methods that have both. The methods disagree on it if two put it in opposite orders, each by more than any stated margin, and it's otherwise too close to tell if one is within that margin. Signs are counted likewise. A percentage is null where the mean size is within the margin. Agreement between methods doesn't show that they're right.", "quantities": [{"quantity": "the principal hyperfine coupling of ¹³C, for the shell and along the axis where it's largest in HSE06, in MHz", "methods_and_checks": ["These are calculated by DFT in VASP, in HSE06, a dielectric-dependent PBE0, r²SCAN and PBEsol, all at HSE06's static structure, with no spin–orbit coupling. Even in the hybrids, a small isotropic part can be off by tens of per cent or more for that reason, as each record's tests on radicals show. Each cell has one k-point. For the same spin density a coupling goes as 1/S. Against measured couplings, HSE06's median error in size was 7% for nuclei other than transition-metal guests' own, which passed our check, and 39% for those, which missed it: d³ and d⁵ ions were too small, and the d⁷ and d⁸ ions of Co, Ni and Cu too large."], "members": [{"member": "v_C, S = 1/2", "note": "no value for PBEsol, whose state differs from HSE06's; its own record has a further note", "HSE06": 45.0, "DD-PBE0": 45.8, "r²SCAN": 49.9}, {"member": "v_Si, S = 3/2", "note": "another state is close; its own record has a further note", "HSE06": 82.2, "DD-PBE0": 77.9, "r²SCAN": 97.0}]}, {"quantity": "the principal hyperfine coupling of ²⁹Si, for the shell and along the axis where it's largest in HSE06, in MHz", "methods_and_checks": ["These are calculated by DFT in VASP, in HSE06, a dielectric-dependent PBE0, r²SCAN and PBEsol, all at HSE06's static structure, with no spin–orbit coupling. Even in the hybrids, a small isotropic part can be off by tens of per cent or more for that reason, as each record's tests on radicals show. Each cell has one k-point. For the same spin density a coupling goes as 1/S. Against measured couplings, HSE06's median error in size was 7% for nuclei other than transition-metal guests' own, which passed our check, and 39% for those, which missed it: d³ and d⁵ ions were too small, and the d⁷ and d⁸ ions of Co, Ni and Cu too large."], "members": [{"member": "v_C, S = 1/2", "note": "no value for PBEsol, whose state differs from HSE06's; its own record has a further note", "HSE06": -439.0, "DD-PBE0": -343.0, "r²SCAN": -405.0}, {"member": "v_Si, S = 3/2", "note": "another state is close; its own record has a further note", "HSE06": 10.5, "DD-PBE0": 9.44, "r²SCAN": 10.3}]}]}